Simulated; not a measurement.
{"material": "Pm-3m BaSnO₃(100) on P4₂/nmc ZrO₂(001)", "family": "junctions of semiconductors and insulators", "design": {"substrate": "ZrO2 P4_2/nmc", "film": "BaSnO3", "fit": 1}, "method": "One abrupt interface between two stoichiometric slabs in vacuum, at 0 K, with the film strained to the substrate. Each crystal was relaxed beforehand in r²SCAN+rVV10 in VASP. The learned potential PET-MAD ranked its faces and endings, and with D3 chose the arrangement, and but for a ferromagnet set the film's thinning and inner displacements and each slab's far face, which DFT holds as they are. r²SCAN+rVV10 in our DFT code (PAW, 480 eV, dipole correction) relaxed up to 6 Å on each side of the interface, and the same atoms of each slab alone, for up to three pairs of endings. The values are those of the pair with the highest work of separation less what its two cuts cost in the potential. Band edges are those of the unstrained bulk crystals in HSE06, plus any spin–orbit shift from r²SCAN in VASP, lined up by the atoms' potentials in each slab's middle, and followed to the interface along any field there.", "check_against_measurements": {"summary": "The valence offsets were compared with published measurements on 103 pairs, whatever face was measured, and the conduction offsets on 40, many of them derived from measured gaps. They were 0.91 and 0.93 eV off (root mean square). Half of the valence offsets were within 0.38 eV, but 19 missed by over 1 eV, and the worst by 3.9 eV. Sorted afterwards, those with a face that is said to be made neutral by a partly filled plane, or with a warning of a field, did no better than predicting no change, and those with a gap of over 6 eV were about 1.2 eV off. The work and the dipole are unchecked. About a fifth of the library was added after this comparison: most of its magnets, ordered alloys and semimetals, every crystal of over 24 atoms, and those with Pr, Nd or a noble gas.", "properties": {"valence offset": {"bar": "missed, with a mean error in a change of 0.92 eV, against a bar of 0.35 and 1.76 for predicting no change", "least_change_taken_as_resolved": "0.95 eV"}, "conduction offset": {"bar": "missed, with a mean error in a change of 0.70 eV, against a bar of 0.35 and 1.42 for predicting no change", "least_change_taken_as_resolved": "0.95 eV"}}}, "warnings": ["Nothing tests whether the two crystals would react, or whether this interface could be grown. Other faces, endings or oxygen contents can give very different values."], "caution": "Some of these results are doubtful; see the notes after them.", "substrate": {"formula": "ZrO2", "space_group": "P4_2/nmc", "lattice_lengths_A": [3.596, 3.596, 5.201], "face": "(001)", "cells_in_the_ending": 1, "outer_planes_before_relaxing": "O, Zr at 1.0 Å, O at 2.1 Å, O at 2.6 Å", "hse06_gap_eV": 5.69, "spin_orbit_coupling_included": true, "bare_ionisation_energy_eV": 8.89, "bare_electron_affinity_eV": 3.2}, "film": {"formula": "BaSnO3", "space_group": "Pm-3m", "lattice_lengths_A": [4.123, 4.123, 4.123], "face": "(100)", "cells_in_the_ending": 1, "outer_planes_before_relaxing": "SnO₂, BaO at 2.1 Å", "hse06_gap_eV": 2.58, "spin_orbit_coupling_included": true, "bare_ionisation_energy_eV": 6.85, "bare_electron_affinity_eV": 4.27}, "fit": "4 cells of BaSnO₃(100) on 5 of ZrO₂(001), with [001] along [120], in 64.7 Å² and 205 atoms; the film is strained by −2.5% and −2.5% in the plane and +1.8% along its normal", "values": {"valence_offset_eV": 1.11, "conduction_offset_eV": -2.0, "work_of_separation_J_per_m2": 1.47, "shortest_distance_across_A": 1.98, "interface_dipole_eV": -0.93, "alignment": "straddling (type I), with the lower conduction edge in BaSnO₃ and the higher valence edge in BaSnO₃"}, "standard_errors": {}, "definitions": {"valence_offset_eV": "The film's valence edge less the substrate's.", "conduction_offset_eV": "The film's conduction edge less the substrate's.", "work_of_separation_J_per_m2": "The energy to part the interface into two relaxed slabs, with the film still strained.", "shortest_distance_across_A": "The shortest distance between an atom of the substrate and one of the film.", "interface_dipole_eV": "How far joining raises the film's levels against the substrate's, from where a common vacuum level puts them."}, "search": ["the learned potential PET-MAD, with D3's dispersion, relaxed 32 placings of 2 pairs of endings, and has a work of separation of 1.43 J/m² for this one", "ZrO₂ ends, before relaxing and in one cell of its face, in O, Zr at 1.0 Å, O at 2.1 Å, O at 2.6 Å", "BaSnO₃ ends, before relaxing and in one cell of its face, in SnO₂, BaO at 2.1 Å"], "other_endings": ["in the same DFT with BaSnO₃ ending in BaO, SnO₂ at 2.1 Å, which ranks 1.09 J/m² behind: valence offset +3.59 eV, conduction offset +0.49 eV, dipole −0.55 eV and work of separation 0.38 J/m²"], "bonding": "shortest distance across 1.98 Å (O–Zr, the film's atom first); contacts within 1.17 times their covalent radii and 0.7 Å of both atoms' shortest: O–Zr 4.6 per nm² at 1.98–2.41 Å, Sn–O 4.6 per nm² at 2.01–2.09 Å", "structure": {"cell_A": [[3.596, 7.192, 0.0], [-7.192, 3.596, 0.0], [0.0, 0.0, 51.84]], "symbols": "O Zr O O Zr O O Zr O O Zr O O Zr O O Zr O O Zr O O Zr O O Zr O O Zr O O Zr O O Zr O O Zr O O Zr O O Zr O O Zr O O Zr O O Zr O O Zr O O Zr O O Zr O O Zr O O Zr O O Zr O O Zr O O Zr O O Zr O O Zr O O Zr O O Zr O O Zr O O Zr O O Zr O O Zr O O Zr O Ba O Sn O O Ba O Sn O O Ba O Sn O O Ba O Sn O O Ba O Sn O O Ba O Sn O O Ba O Sn O O Ba O Sn O O Ba O Sn O O Ba O Sn O O Ba O Sn O O Ba O Sn O O Ba O Sn O O Ba O Sn O O Ba O Sn O O Ba O Sn O O Ba O Sn O O Ba O Sn O O Ba O Sn O O Ba O Sn O O", "substrate_atoms": 105, "positions_from_the_learned_potential_A": [[-1.82, 3.6, 6.67], [-1.81, 5.4, 7.62], [-3.61, 5.4, 8.55], [-1.81, 3.6, 9.28], [-3.61, 3.6, 10.25], [-3.6, 5.4, 11.26], [-1.8, 3.6, 11.86], [-1.8, 5.39, 12.87], [-3.6, 5.39, 13.92], [-1.8, 3.6, 14.43], [-3.6, 3.6, 15.47], [-3.6, 5.39, 16.52], [-1.8, 3.6, 17.03], [-1.8, 5.39, 18.08], [-3.59, 5.49, 19.06], [-1.79, 3.62, 19.71], [-3.59, 3.48, 20.7], [-3.64, 5.34, 21.58], [-2.06, 3.41, 22.52], [-2.08, 5.31, 23.17], [-3.82, 5.46, 24.22], [-1.82, 7.2, 6.67], [-1.81, 9.0, 7.62], [-3.61, 9.0, 8.55], [-1.81, 7.2, 9.28], [-3.61, 7.19, 10.25], [-3.6, 8.99, 11.26], [-1.8, 7.19, 11.86], [-1.8, 8.99, 12.87], [-3.6, 8.99, 13.92], [-1.8, 7.19, 14.43], [-3.6, 7.19, 15.47], [-3.6, 8.99, 16.52], [-1.8, 7.19, 17.03], [-1.8, 8.99, 18.08], [-3.6, 9.02, 19.1], [-1.78, 7.24, 19.65], [-3.64, 7.17, 20.63], [-3.76, 9.08, 21.68], [-1.94, 7.15, 22.22], [-1.92, 9.01, 23.05], [-3.42, 8.59, 24.22], [-5.41, 3.6, 6.67], [-5.41, 5.4, 7.62], [-0.02, 1.81, 8.55], [-5.41, 3.6, 9.28], [3.58, 7.19, 10.25], [-0.01, 1.8, 11.26], [-5.4, 3.6, 11.86], [-5.39, 5.39, 12.87], [0.0, 1.8, 13.92], [-5.39, 3.6, 14.43], [0.0, 0.0, 15.47], [0.0, 1.8, 16.52], [-5.39, 3.6, 17.03], [-5.39, 5.39, 18.08], [-0.01, 1.77, 19.12], [-5.38, 3.63, 19.61], [-7.13, 3.66, 20.64], [-0.16, 1.81, 21.75], [-5.49, 3.65, 22.2], [-5.56, 5.49, 23.29], [-0.08, 1.03, 24.25], [1.78, 3.6, 6.67], [1.78, 5.4, 7.62], [-0.02, 5.4, 8.55], [1.78, 3.6, 9.28], [-0.02, 3.6, 10.25], [-0.01, 5.4, 11.26], [1.8, 3.6, 11.86], [1.8, 5.39, 12.87], [0.0, 5.39, 13.92], [-5.39, 7.19, 14.43], [0.0, 3.6, 15.47], [0.0, 5.39, 16.52], [-5.39, 7.19, 17.03], [1.8, 5.39, 18.08], [0.0, 5.42, 19.14], [1.76, 3.6, 19.57], [0.03, 3.56, 20.69], [-0.23, 5.24, 21.81], [-5.35, 7.17, 22.09], [2.0, 5.24, 23.46], [1.08, 3.65, 24.39], [1.78, 7.2, 6.67], [-1.81, 1.8, 7.62], [-3.61, 1.81, 8.55], [1.78, 7.2, 9.28], [-0.02, 7.19, 10.25], [-0.01, 8.99, 11.26], [1.8, 7.19, 11.86], [-1.8, 1.8, 12.87], [-3.6, 1.8, 13.92], [1.8, 7.19, 14.43], [0.0, 7.19, 15.47], [-3.6, 1.8, 16.52], [1.8, 7.19, 17.03], [-1.8, 1.8, 18.08], [-3.58, 1.89, 19.07], [1.76, 7.21, 19.81], [-0.06, 7.04, 20.79], [-0.15, 8.9, 21.66], [1.34, 7.07, 22.74], [-2.0, 1.66, 23.59], [-3.97, 2.16, 24.27], [-4.97, 4.97, 45.09], [-2.27, 5.87, 45.17], [-2.27, 5.87, 43.1], [-4.07, 6.76, 43.09], [-3.17, 4.07, 43.09], [-4.97, 4.97, 40.98], [-2.27, 5.87, 41.0], [-2.27, 5.87, 38.9], [-4.07, 6.77, 38.9], [-3.17, 4.07, 38.9], [-4.97, 4.97, 36.8], [-2.27, 5.87, 36.8], [-2.27, 5.87, 34.71], [-4.07, 6.77, 34.71], [-3.17, 4.07, 34.71], [-4.97, 4.97, 32.61], [-2.27, 5.87, 32.61], [-2.26, 5.86, 30.51], [-4.07, 6.77, 30.43], [-3.18, 4.08, 30.56], [-4.95, 4.91, 28.44], [-2.1, 5.77, 28.41], [-2.39, 5.91, 26.32], [-4.05, 6.83, 26.76], [-3.07, 4.02, 26.59], [-3.17, 8.57, 45.09], [-4.07, 2.27, 45.17], [-4.07, 2.27, 43.1], [-5.87, 3.17, 43.09], [-1.37, 7.66, 43.09], [-3.17, 8.56, 40.98], [-4.07, 2.27, 41.0], [-4.07, 2.27, 38.9], [-5.87, 3.17, 38.9], [-1.37, 7.67, 38.9], [-3.17, 8.56, 36.8], [-4.07, 2.27, 36.8], [-4.07, 2.27, 34.71], [-5.87, 3.17, 34.71], [-1.37, 7.67, 34.71], [-3.17, 8.56, 32.61], [-4.07, 2.27, 32.61], [-4.06, 2.27, 30.53], [-5.87, 3.17, 30.49], [-1.37, 7.67, 30.52], [-3.11, 8.59, 28.44], [-3.99, 2.24, 28.43], [-4.06, 2.27, 26.31], [-5.87, 3.16, 26.47], [-1.3, 7.62, 26.54], [-1.37, 3.17, 45.09], [1.33, 4.07, 45.17], [1.33, 4.07, 43.1], [-0.47, 4.97, 43.09], [0.43, 2.27, 43.09], [-1.37, 3.17, 40.98], [1.33, 4.07, 41.0], [1.33, 4.07, 38.9], [-0.47, 4.97, 38.9], [0.43, 2.27, 38.9], [-1.37, 3.17, 36.8], [1.33, 4.07, 36.8], [1.33, 4.07, 34.71], [-0.47, 4.97, 34.71], [0.43, 2.27, 34.71], [-1.37, 3.17, 32.61], [1.33, 4.07, 32.61], [1.32, 4.08, 30.51], [-0.48, 4.96, 30.59], [0.44, 2.26, 30.44], [-1.4, 3.15, 28.49], [1.21, 4.35, 28.37], [1.38, 3.99, 26.36], [-1.11, 5.35, 24.89], [0.37, 2.33, 26.76], [0.43, 6.77, 45.09], [-0.47, 0.47, 45.17], [-0.47, 0.47, 43.1], [-2.27, 1.37, 43.09], [2.23, 5.87, 43.09], [0.43, 6.77, 40.98], [-0.47, 0.47, 41.0], [-0.47, 0.47, 38.9], [-2.27, 1.37, 38.9], [2.22, 5.87, 38.9], [0.43, 6.77, 36.8], [-0.47, 0.47, 36.8], [-0.47, 0.47, 34.71], [-2.27, 1.37, 34.71], [2.22, 5.87, 34.71], [0.43, 6.77, 32.61], [-0.47, 0.47, 32.61], [-0.48, 0.46, 30.5], [-2.26, 1.38, 30.54], [2.24, 5.86, 30.58], [0.39, 6.82, 28.44], [-0.64, 0.34, 28.34], [-0.41, 0.49, 26.25], [-2.15, 1.46, 25.77], [1.85, 5.91, 25.79]], "relaxed_positions_A": [[-1.82, 3.6, 6.67], [-1.81, 5.4, 7.62], [-3.61, 5.4, 8.55], [-1.81, 3.6, 9.28], [-3.61, 3.6, 10.25], [-3.6, 5.4, 11.26], [-1.8, 3.6, 11.86], [-1.8, 5.39, 12.87], [-3.6, 5.39, 13.92], [-1.8, 3.6, 14.43], [-3.6, 3.6, 15.47], [-3.6, 5.39, 16.52], [-1.8, 3.6, 17.03], [-1.8, 5.39, 18.08], [-3.59, 5.46, 19.07], [-1.79, 3.61, 19.7], [-3.6, 3.49, 20.69], [-3.61, 5.34, 21.59], [-2.04, 3.41, 22.51], [-2.06, 5.3, 23.16], [-3.81, 5.45, 24.23], [-1.82, 7.2, 6.67], [-1.81, 9.0, 7.62], [-3.61, 9.0, 8.55], [-1.81, 7.2, 9.28], [-3.61, 7.19, 10.25], [-3.6, 8.99, 11.26], [-1.8, 7.19, 11.86], [-1.8, 8.99, 12.87], [-3.6, 8.99, 13.92], [-1.8, 7.19, 14.43], [-3.6, 7.19, 15.47], [-3.6, 8.99, 16.52], [-1.8, 7.19, 17.03], [-1.8, 8.99, 18.08], [-3.6, 9.0, 19.1], [-1.78, 7.22, 19.64], [-3.63, 7.17, 20.63], [-3.73, 9.08, 21.69], [-1.91, 7.15, 22.22], [-1.91, 9.01, 23.04], [-3.4, 8.57, 24.22], [-5.41, 3.6, 6.67], [-5.41, 5.4, 7.62], [-0.02, 1.81, 8.55], [-5.41, 3.6, 9.28], [3.58, 7.19, 10.25], [-0.01, 1.8, 11.26], [-5.4, 3.6, 11.86], [-5.39, 5.39, 12.87], [0.0, 1.8, 13.92], [-5.39, 3.6, 14.43], [0.0, 0.0, 15.47], [0.0, 1.8, 16.52], [-5.39, 3.6, 17.03], [-5.39, 5.39, 18.08], [-0.01, 1.76, 19.12], [-5.38, 3.61, 19.61], [-7.13, 3.66, 20.64], [-0.15, 1.81, 21.75], [-5.46, 3.66, 22.19], [-5.55, 5.49, 23.29], [-0.08, 1.02, 24.24], [1.78, 3.6, 6.67], [1.78, 5.4, 7.62], [-0.02, 5.4, 8.55], [1.78, 3.6, 9.28], [-0.02, 3.6, 10.25], [-0.01, 5.4, 11.26], [1.8, 3.6, 11.86], [1.8, 5.39, 12.87], [0.0, 5.39, 13.92], [-5.39, 7.19, 14.43], [0.0, 3.6, 15.47], [0.0, 5.39, 16.52], [-5.39, 7.19, 17.03], [1.8, 5.39, 18.08], [0.0, 5.4, 19.15], [1.76, 3.59, 19.57], [0.03, 3.56, 20.68], [-0.22, 5.24, 21.81], [-5.34, 7.17, 22.09], [2.02, 5.23, 23.46], [1.09, 3.65, 24.39], [1.78, 7.2, 6.67], [-1.81, 1.8, 7.62], [-3.61, 1.81, 8.55], [1.78, 7.2, 9.28], [-0.02, 7.19, 10.25], [-0.01, 8.99, 11.26], [1.8, 7.19, 11.86], [-1.8, 1.8, 12.87], [-3.6, 1.8, 13.92], [1.8, 7.19, 14.43], [0.0, 7.19, 15.47], [-3.6, 1.8, 16.52], [1.8, 7.19, 17.03], [-1.8, 1.8, 18.08], [-3.58, 1.87, 19.07], [1.76, 7.2, 19.8], [-0.06, 7.04, 20.79], [-0.14, 8.9, 21.66], [1.36, 7.07, 22.74], [-2.0, 1.66, 23.59], [-3.96, 2.17, 24.26], [-4.98, 4.96, 45.07], [-2.28, 5.86, 45.16], [-2.28, 5.86, 43.09], [-4.08, 6.76, 43.07], [-3.18, 4.06, 43.07], [-4.98, 4.96, 40.96], [-2.28, 5.86, 40.99], [-2.28, 5.86, 38.89], [-4.08, 6.76, 38.89], [-3.18, 4.06, 38.89], [-4.98, 4.96, 36.79], [-2.28, 5.86, 36.79], [-2.28, 5.86, 34.69], [-4.08, 6.76, 34.69], [-3.18, 4.06, 34.69], [-4.98, 4.96, 32.59], [-2.28, 5.86, 32.59], [-2.28, 5.85, 30.49], [-4.09, 6.76, 30.42], [-3.2, 4.07, 30.56], [-4.97, 4.9, 28.43], [-2.13, 5.77, 28.41], [-2.43, 5.9, 26.3], [-4.08, 6.83, 26.75], [-3.1, 4.01, 26.6], [-3.18, 8.56, 45.07], [-4.08, 2.26, 45.16], [-4.08, 2.26, 43.09], [-5.88, 3.16, 43.07], [-1.38, 7.66, 43.07], [-3.18, 8.56, 40.96], [-4.08, 2.26, 40.99], [-4.08, 2.26, 38.89], [-5.88, 3.16, 38.89], [-1.39, 7.66, 38.89], [-3.18, 8.56, 36.79], [-4.08, 2.26, 36.79], [-4.08, 2.26, 34.69], [-5.88, 3.16, 34.69], [-1.39, 7.66, 34.69], [-3.18, 8.56, 32.59], [-4.08, 2.26, 32.59], [-4.08, 2.26, 30.52], [-5.88, 3.17, 30.49], [-1.39, 7.66, 30.52], [-3.12, 8.58, 28.43], [-4.01, 2.22, 28.43], [-4.08, 2.26, 26.3], [-5.88, 3.16, 26.46], [-1.32, 7.61, 26.53], [-1.38, 3.16, 45.07], [1.31, 4.06, 45.16], [1.31, 4.06, 43.09], [-0.49, 4.96, 43.07], [0.41, 2.26, 43.07], [-1.39, 3.16, 40.96], [1.31, 4.06, 40.99], [1.31, 4.06, 38.89], [-0.49, 4.96, 38.89], [0.41, 2.26, 38.89], [-1.39, 3.16, 36.79], [1.31, 4.06, 36.79], [1.31, 4.06, 34.69], [-0.49, 4.96, 34.69], [0.41, 2.26, 34.69], [-1.39, 3.16, 32.59], [1.31, 4.06, 32.59], [1.31, 4.08, 30.49], [-0.49, 4.95, 30.58], [0.43, 2.25, 30.44], [-1.42, 3.14, 28.48], [1.19, 4.34, 28.37], [1.36, 3.99, 26.35], [-1.12, 5.32, 24.9], [0.35, 2.33, 26.76], [0.41, 6.76, 45.07], [-0.49, 0.46, 45.16], [-0.49, 0.47, 43.09], [-2.28, 1.36, 43.07], [2.21, 5.86, 43.07], [0.41, 6.76, 40.96], [-0.49, 0.47, 40.99], [-0.49, 0.47, 38.89], [-2.28, 1.36, 38.89], [2.21, 5.86, 38.89], [0.41, 6.76, 36.79], [-0.49, 0.47, 36.79], [-0.49, 0.47, 34.69], [-2.28, 1.36, 34.69], [2.21, 5.86, 34.69], [0.41, 6.76, 32.59], [-0.49, 0.47, 32.59], [-0.49, 0.45, 30.49], [-2.28, 1.37, 30.53], [2.22, 5.85, 30.58], [0.37, 6.81, 28.43], [-0.65, 0.34, 28.34], [-0.42, 0.48, 26.24], [-2.16, 1.46, 25.76], [1.86, 5.9, 25.77]], "largest_force_eV_per_A": 0.022}, "notes_on_the_results": {"known_limit": "The crystals have begun to react or mix, which the values include, where atoms have lost at least half of their shortest bonds to their own crystal and are bonded to the other: 1 O of BaSnO₃ (from Sn to Zr). Where a line on other endings gives only their values, their warnings weren't printed. Such an ending may have a field, charge in its bands, next to no gap or rearranged atoms, as about half of those in a test of junctions did.", "warnings": ["The interface has rearranged, moving an atom of O in ZrO₂ by 2.1 Å and an atom of O in BaSnO₃ by 1.6 Å. The work includes that, and another search could end elsewhere."]}, "run_times": ["structure search with the learned potential PET-MAD and D3 (205 atoms): 475 s on 16 vCPUs (AMD EPYC).", "r²SCAN+rVV10 potentials and edges of a bulk crystal in our DFT code, 2 runs (5 to 6 atoms): 4 to 8 s each on 16 vCPUs (AMD EPYC).", "HSE06 band edges of a bulk crystal in our DFT code, 2 runs (5 to 6 atoms): 6 s each on 16 vCPUs (AMD EPYC).", "r²SCAN+rVV10 relaxation of a slab in our DFT code, 5 runs (100 to 205 atoms): 74 to 608 s each on 16 vCPUs (AMD EPYC, Intel Xeon).", "r²SCAN+rVV10 single point of a slab in our DFT code, 2 runs (205 atoms): 196 to 220 s each on 60 vCPUs (AMD EPYC).", "r²SCAN+rVV10 single point of a slab in our DFT code, 3 runs (100 to 105 atoms): 76 to 200 s each on 16 vCPUs (AMD EPYC, Intel Xeon)."]}